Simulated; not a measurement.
{"material": "P6₃/mmc SrAgP(10-12) on I4/mmm Rb₂CaH₄(001)", "family": "junctions of semiconductors and insulators", "design": {"substrate": "Rb2CaH4", "film": "SrAgP", "fit": 1}, "method": "One abrupt interface between two stoichiometric slabs in vacuum, at 0 K, with the film strained to the substrate. Indices are on the axes of each space group's standard setting. Each crystal was relaxed beforehand in r²SCAN+rVV10 in VASP. The learned potential PET-MAD ranked its faces and endings, and with D3 chose the arrangement, and but for magnetic metals and some other magnets set the film's thinning and inner displacements and each slab's far face, which DFT holds as they are. r²SCAN+rVV10 in our DFT code (PAW, 480 eV, dipole correction) relaxed up to 6 Å on each side of the interface, and the same atoms of each slab alone, for up to three pairs of endings. The values are those of the pair with the highest work of separation less the cost of its two cuts, which is the potential's less what the bare slabs gain in DFT. Band edges are those of the unstrained bulk crystals in HSE06, plus any spin–orbit shift from r²SCAN in VASP, lined up by the atoms' potentials in each slab's middle, and followed to the interface along any field there.", "check_against_measurements": {"summary": "The valence offsets were compared with published measurements on 103 pairs, whatever face was measured, and the conduction offsets on 40, many of them derived from measured gaps. They were 0.91 and 0.93 eV off (root mean square). Half of the valence offsets were within 0.38 eV, but 19 missed by over 1 eV, and the worst by 3.9 eV. Sorted afterwards, those with a face that is said to be made neutral by a partly filled plane, or with a warning of a field, did no better than predicting no change, and those with a gap of over 6 eV were about 1.2 eV off. The work and the dipole are unchecked. About a fifth of the library was added after this comparison: most of its magnets, ordered alloys and semimetals, every crystal of over 24 atoms, and those with Pr, Nd or a noble gas.", "properties": {"valence offset": {"bar": "missed, with a mean error in a change of 0.92 eV, against a bar of 0.35 and 1.76 for predicting no change", "least_change_taken_as_resolved": "0.95 eV"}, "conduction offset": {"bar": "missed, with a mean error in a change of 0.70 eV, against a bar of 0.35 and 1.42 for predicting no change", "least_change_taken_as_resolved": "0.95 eV"}}}, "known_limit": "Our DFT code often warns that a k-mesh, which is shifted off Γ, lacks the crystal's symmetry. For 107 bulk crystals with that warning, the HSE06 gaps were within 0.1 eV of VASP's. Its effect on the slabs is untested.", "warnings": ["Nothing tests how far the two crystals would react in time, or whether this interface could be grown. Other faces, endings or oxygen contents can give very different values."], "caution": "Some of these results are doubtful; see the notes after them.", "substrate": {"formula": "Rb2CaH4", "space_group": "I4/mmm", "lattice_lengths_A": [4.459, 4.459, 14.713], "face": "(001)", "cells_in_the_ending": 1, "outer_planes_before_relaxing": "RbH, CaH₂ at 2.3 Å", "on_the_relaxed_bare_face": "each element's outermost atom lies at a depth of 0.0 Å for H, 0.1 Å for Rb and 2.3 Å for Ca", "hse06_gap_eV": 4.43, "r2scan_rvv10_gap_without_spin_orbit_coupling_eV": 3.72, "spin_orbit_coupling_included": true, "bare_ionisation_energy_eV": 4.64, "bare_electron_affinity_eV": 0.21}, "film": {"formula": "SrAgP", "space_group": "P6_3/mmc", "lattice_lengths_A": [4.394, 4.394, 8.251], "face": "(10-12)", "cells_in_the_ending": 1, "outer_planes_before_relaxing": "AgP, Sr₂ at 0.5 Å, AgP at 0.9 Å, AgP at 2.8 Å", "on_the_relaxed_bare_face": "each element's outermost atom lies at a depth of 0.0 Å for Ag, 0.1 Å for P and 0.2 Å for Sr", "note": "The lattice lengths are the unstrained crystal's, and the bare levels the strained film's.", "hse06_gap_eV": 0.94, "r2scan_rvv10_gap_without_spin_orbit_coupling_eV": 0.6, "spin_orbit_coupling_included": true, "bare_ionisation_energy_eV": 3.32, "bare_electron_affinity_eV": 2.38}, "fit": "2 cells of SrAgP(10-12) on 5 of Rb₂CaH₄(001), with [1-210] along [010], in 99.4 Å² and 201 atoms; the film is strained by +1.5% and −0.7% in the plane and −0.1% along its normal", "values": {"valence_offset_eV": 3.6, "conduction_offset_eV": 0.12, "work_of_separation_J_per_m2": 0.51, "shortest_distance_across_A": 1.85, "interface_dipole_eV": 2.28, "alignment": "between types I and II, as the two conduction edges are nearly level"}, "standard_errors": {}, "definitions": {"valence_offset_eV": "The film's valence edge less the substrate's.", "conduction_offset_eV": "The film's conduction edge less the substrate's.", "work_of_separation_J_per_m2": "The energy to part the interface into two relaxed slabs, with the film still strained.", "shortest_distance_across_A": "The shortest distance between an atom of the substrate and one of the film.", "interface_dipole_eV": "How far joining raises the film's levels against the substrate's, from where a common vacuum level puts them."}, "search": ["the learned potential PET-MAD, with D3's dispersion, relaxed 32 placings, and has a work of separation of 0.63 J/m² for this one", "Rb₂CaH₄ ends, before relaxing and in one cell of its face, in RbH, CaH₂ at 2.3 Å", "SrAgP ends, before relaxing and in one cell of its face, in AgP, Sr₂ at 0.5 Å, AgP at 0.9 Å, AgP at 2.8 Å"], "other_endings": [], "bonding": "shortest distance across 1.85 Å (Ag–H, the film's atom first); contacts within 1.17 times their covalent radii and 0.7 Å of both atoms' shortest: Ag–H 2.0 per nm² at 1.85–1.90 Å, P–Rb 3.0 per nm² at 3.14–3.42 Å, Sr–Rb 3.0 per nm² at 3.64–3.87 Å", "structure": {"cell_A": [[4.459, 0.0, 0.0], [0.0, 22.295, 0.0], [0.0, 0.0, 56.0]], "symbols": "H Rb Ca H H Rb H H Rb Ca H H Rb H H Rb Ca H H Rb H H Rb Ca H H Rb H H Rb Ca H H Rb H H Rb Ca H H Rb H H Rb Ca H H Rb H H Rb Ca H H Rb H H Rb Ca H H Rb H H Rb Ca H H Rb H H Rb Ca H H Rb H H Rb Ca H H Rb H H Rb Ca H H Rb H H Rb Ca H H Rb H H Rb Ca H H Rb H Ag P Sr Sr Ag P Ag P Sr Sr Ag P Ag P Sr Sr Ag P Ag P Sr Sr Ag P Ag P Sr Sr Ag P Ag P Sr Sr Ag P Ag P Sr Sr Ag P Ag P Sr Sr Ag P Ag P Sr Sr Ag P Ag P Sr Sr Ag P Ag P Sr Sr Ag P Ag P Sr Sr Ag P Ag P Sr Sr Ag P Ag P Sr Sr Ag P Ag P Sr Sr Ag P Ag P Sr Sr Ag P", "substrate_atoms": 105, "positions_from_the_learned_potential_A": [[0.0, 22.29, 6.98], [2.23, 2.22, 7.08], [4.46, 4.46, 9.28], [2.23, 4.46, 9.29], [0.0, 2.23, 9.3], [2.23, 2.23, 11.45], [4.46, 4.46, 11.57], [2.23, 2.23, 14.33], [0.0, 0.0, 14.45], [2.23, 2.23, 16.63], [4.46, 2.23, 16.63], [2.23, 4.46, 16.63], [4.46, 4.46, 18.81], [2.23, 2.23, 18.93], [0.0, 0.0, 21.68], [2.23, 2.23, 21.81], [0.01, 22.2, 23.94], [2.23, 22.27, 23.91], [0.0, 2.22, 24.13], [2.24, 1.73, 26.14], [0.0, 4.57, 27.59], [0.0, 4.45, 6.98], [2.23, 6.68, 7.08], [4.46, 8.92, 9.28], [2.23, 8.92, 9.29], [0.0, 6.69, 9.3], [2.23, 6.69, 11.45], [4.46, 8.92, 11.57], [2.23, 6.69, 14.33], [0.0, 4.46, 14.45], [2.23, 6.69, 16.63], [4.46, 6.69, 16.63], [2.23, 8.92, 16.63], [4.46, 8.92, 18.81], [2.23, 6.69, 18.93], [0.0, 4.46, 21.68], [2.23, 6.69, 21.81], [0.0, 4.44, 23.96], [2.23, 4.44, 24.28], [4.45, 6.65, 24.11], [2.23, 6.9, 26.21], [4.46, 8.97, 26.37], [0.0, 8.91, 6.98], [2.23, 11.14, 7.08], [4.46, 13.38, 9.28], [2.23, 13.38, 9.29], [0.0, 11.15, 9.3], [2.23, 11.15, 11.45], [4.46, 13.38, 11.57], [2.23, 11.15, 14.33], [0.0, 8.92, 14.45], [2.23, 11.15, 16.63], [4.46, 11.15, 16.63], [2.23, 13.38, 16.63], [4.46, 13.38, 18.81], [2.23, 11.15, 18.93], [0.0, 8.92, 21.68], [2.23, 11.15, 21.81], [4.46, 8.96, 24.01], [2.22, 8.9, 24.0], [0.0, 11.19, 23.99], [2.23, 11.42, 26.02], [0.02, 13.76, 26.22], [0.0, 13.37, 6.98], [2.23, 15.6, 7.08], [4.46, 17.84, 9.28], [2.23, 17.84, 9.29], [0.0, 15.61, 9.3], [2.23, 15.61, 11.45], [4.46, 17.84, 11.57], [2.23, 15.61, 14.33], [0.0, 13.38, 14.45], [2.23, 15.61, 16.63], [4.46, 15.61, 16.63], [2.23, 17.84, 16.63], [4.46, 17.84, 18.81], [2.23, 15.61, 18.93], [0.0, 13.38, 21.68], [2.23, 15.61, 21.81], [0.01, 13.45, 23.94], [2.23, 13.47, 23.92], [0.01, 15.67, 23.88], [2.24, 15.72, 25.95], [0.0, 17.71, 26.37], [0.0, 17.83, 6.98], [2.23, 20.06, 7.08], [4.46, 0.0, 9.28], [2.23, 0.0, 9.29], [0.0, 20.07, 9.3], [2.23, 20.07, 11.45], [4.46, 22.3, 11.57], [2.23, 20.07, 14.33], [0.0, 17.84, 14.45], [2.23, 20.07, 16.63], [4.46, 20.07, 16.63], [2.23, 22.3, 16.63], [4.46, 22.3, 18.81], [2.23, 20.07, 18.93], [0.0, 17.84, 21.68], [2.23, 20.07, 21.81], [0.0, 17.85, 23.91], [2.23, 17.85, 24.04], [0.0, 20.02, 23.86], [2.23, 19.98, 26.14], [0.01, 21.83, 26.18], [2.22, 19.15, 49.02], [4.45, 13.83, 48.99], [2.22, 15.93, 48.86], [4.45, 10.64, 48.61], [2.22, 12.88, 48.37], [4.45, 18.54, 48.4], [4.45, 16.74, 46.52], [2.22, 11.13, 46.42], [4.45, 13.56, 45.96], [2.22, 19.1, 45.9], [4.45, 10.33, 45.45], [2.22, 15.97, 45.5], [2.22, 14.2, 43.64], [4.45, 19.76, 43.63], [2.22, 10.98, 43.17], [4.45, 16.55, 43.17], [2.22, 18.91, 42.7], [4.45, 13.34, 42.72], [4.45, 11.63, 40.84], [2.22, 17.2, 40.84], [4.45, 19.56, 40.38], [2.22, 13.99, 40.38], [4.45, 16.35, 39.91], [2.22, 10.78, 39.92], [2.22, 20.22, 38.05], [4.45, 14.64, 38.04], [2.22, 17.0, 37.58], [4.45, 11.43, 37.58], [2.22, 13.79, 37.12], [4.45, 19.37, 37.13], [4.45, 17.66, 35.26], [2.22, 12.07, 35.25], [4.45, 14.44, 34.79], [2.22, 20.01, 34.79], [4.45, 11.23, 34.32], [2.22, 16.81, 34.33], [2.22, 15.11, 32.52], [4.45, 9.44, 32.54], [2.22, 11.86, 32.08], [4.45, 17.47, 31.81], [2.22, 19.8, 31.42], [4.45, 14.26, 31.53], [4.45, 12.41, 29.62], [2.23, 18.0, 29.48], [4.45, 20.7, 29.19], [2.22, 14.73, 29.43], [0.0, 17.67, 28.25], [2.22, 11.42, 29.17], [2.22, 8.01, 49.02], [4.45, 2.69, 48.99], [2.22, 4.78, 48.86], [4.45, 21.79, 48.61], [2.22, 1.73, 48.37], [4.45, 7.39, 48.4], [4.45, 5.59, 46.52], [2.22, 22.27, 46.42], [4.45, 2.41, 45.96], [2.22, 7.95, 45.9], [4.45, 21.48, 45.45], [2.22, 4.82, 45.5], [2.22, 3.05, 43.64], [4.45, 8.61, 43.63], [2.22, 22.13, 43.17], [4.45, 5.41, 43.17], [2.22, 7.77, 42.7], [4.45, 2.2, 42.72], [4.45, 0.49, 40.84], [2.22, 6.05, 40.84], [4.45, 8.42, 40.38], [2.22, 2.84, 40.38], [4.45, 5.2, 39.91], [2.22, 21.93, 39.92], [2.22, 9.07, 38.05], [4.45, 3.49, 38.04], [2.22, 5.85, 37.58], [4.45, 0.28, 37.58], [2.22, 2.64, 37.12], [4.45, 8.22, 37.13], [4.45, 6.51, 35.26], [2.22, 0.93, 35.25], [4.45, 3.29, 34.79], [2.22, 8.87, 34.79], [4.45, 0.08, 34.32], [2.22, 5.66, 34.33], [2.22, 3.97, 32.52], [4.45, 20.6, 32.46], [2.22, 0.73, 32.05], [4.45, 6.37, 32.01], [2.22, 8.74, 31.43], [4.45, 3.15, 31.59], [4.45, 1.45, 29.66], [2.22, 6.88, 29.67], [4.46, 9.28, 29.06], [2.22, 3.74, 29.4], [4.45, 5.98, 28.76], [2.22, 0.46, 29.07]], "relaxed_positions_A": [[0.0, 22.29, 6.98], [2.23, 2.22, 7.08], [4.46, 4.46, 9.28], [2.23, 4.46, 9.29], [0.0, 2.23, 9.3], [2.23, 2.23, 11.45], [4.46, 4.46, 11.57], [2.23, 2.23, 14.33], [0.0, 0.0, 14.45], [2.23, 2.23, 16.63], [4.46, 2.23, 16.63], [2.23, 4.46, 16.63], [4.46, 4.46, 18.81], [2.23, 2.23, 18.93], [0.0, 0.0, 21.68], [2.23, 2.23, 21.81], [0.0, 22.2, 23.93], [2.23, 22.27, 23.85], [0.0, 2.21, 24.11], [2.23, 1.69, 26.16], [-0.0, 4.66, 27.41], [0.0, 4.45, 6.98], [2.23, 6.68, 7.08], [4.46, 8.92, 9.28], [2.23, 8.92, 9.29], [0.0, 6.69, 9.3], [2.23, 6.69, 11.45], [4.46, 8.92, 11.57], [2.23, 6.69, 14.33], [0.0, 4.46, 14.45], [2.23, 6.69, 16.63], [4.46, 6.69, 16.63], [2.23, 8.92, 16.63], [4.46, 8.92, 18.81], [2.23, 6.69, 18.93], [0.0, 4.46, 21.68], [2.23, 6.69, 21.81], [0.0, 4.44, 24.02], [2.23, 4.44, 24.19], [4.46, 6.67, 24.07], [2.23, 6.94, 26.24], [4.46, 8.99, 26.36], [0.0, 8.91, 6.98], [2.23, 11.14, 7.08], [4.46, 13.38, 9.28], [2.23, 13.38, 9.29], [0.0, 11.15, 9.3], [2.23, 11.15, 11.45], [4.46, 13.38, 11.57], [2.23, 11.15, 14.33], [0.0, 8.92, 14.45], [2.23, 11.15, 16.63], [4.46, 11.15, 16.63], [2.23, 13.38, 16.63], [4.46, 13.38, 18.81], [2.23, 11.15, 18.93], [0.0, 8.92, 21.68], [2.23, 11.15, 21.81], [4.46, 8.96, 24.02], [2.23, 8.9, 23.94], [0.0, 11.19, 23.94], [2.23, 11.41, 26.02], [0.0, 13.79, 26.18], [0.0, 13.37, 6.98], [2.23, 15.6, 7.08], [4.46, 17.84, 9.28], [2.23, 17.84, 9.29], [0.0, 15.61, 9.3], [2.23, 15.61, 11.45], [4.46, 17.84, 11.57], [2.23, 15.61, 14.33], [0.0, 13.38, 14.45], [2.23, 15.61, 16.63], [4.46, 15.61, 16.63], [2.23, 17.84, 16.63], [4.46, 17.84, 18.81], [2.23, 15.61, 18.93], [0.0, 13.38, 21.68], [2.23, 15.61, 21.81], [0.0, 13.45, 23.93], [2.23, 13.48, 23.87], [0.0, 15.66, 23.83], [2.23, 15.71, 25.98], [-0.0, 17.73, 26.37], [0.0, 17.83, 6.98], [2.23, 20.06, 7.08], [4.46, 0.0, 9.28], [2.23, 0.0, 9.29], [0.0, 20.07, 9.3], [2.23, 20.07, 11.45], [4.46, 22.3, 11.57], [2.23, 20.07, 14.33], [0.0, 17.84, 14.45], [2.23, 20.07, 16.63], [4.46, 20.07, 16.63], [2.23, 22.3, 16.63], [4.46, 22.3, 18.81], [2.23, 20.07, 18.93], [0.0, 17.84, 21.68], [2.23, 20.07, 21.81], [0.0, 17.85, 23.93], [2.23, 17.85, 24.01], [0.0, 20.02, 23.81], [2.23, 19.96, 26.21], [-0.0, 21.83, 26.13], [2.22, 19.11, 49.07], [4.45, 13.79, 49.04], [2.22, 15.88, 48.91], [4.45, 10.6, 48.66], [2.22, 12.84, 48.42], [4.45, 18.49, 48.45], [4.45, 16.7, 46.57], [2.22, 11.08, 46.48], [4.45, 13.51, 46.01], [2.22, 19.06, 45.95], [4.45, 10.28, 45.51], [2.22, 15.92, 45.55], [2.22, 14.15, 43.69], [4.45, 19.72, 43.68], [2.22, 10.93, 43.22], [4.45, 16.51, 43.22], [2.22, 18.87, 42.76], [4.45, 13.3, 42.77], [4.45, 11.59, 40.9], [2.22, 17.15, 40.89], [4.45, 19.52, 40.43], [2.22, 13.95, 40.43], [4.45, 16.31, 39.96], [2.22, 10.74, 39.98], [2.22, 20.17, 38.1], [4.45, 14.59, 38.09], [2.22, 16.96, 37.63], [4.45, 11.38, 37.64], [2.22, 13.74, 37.17], [4.45, 19.32, 37.18], [4.45, 17.61, 35.31], [2.22, 12.03, 35.3], [4.45, 14.39, 34.84], [2.22, 19.97, 34.84], [4.45, 11.18, 34.37], [2.22, 16.76, 34.39], [2.22, 15.08, 32.56], [4.45, 9.41, 32.55], [2.22, 11.81, 32.12], [4.45, 17.44, 31.88], [2.22, 19.77, 31.47], [4.45, 14.26, 31.57], [4.45, 12.43, 29.71], [2.23, 17.98, 29.49], [4.45, 20.71, 29.28], [2.22, 14.72, 29.48], [-0.0, 17.69, 28.27], [2.22, 11.45, 29.16], [2.22, 7.96, 49.07], [4.45, 2.64, 49.04], [2.22, 4.73, 48.91], [4.45, 21.75, 48.66], [2.22, 1.69, 48.42], [4.45, 7.34, 48.45], [4.45, 5.55, 46.57], [2.22, 22.23, 46.48], [4.45, 2.36, 46.01], [2.22, 7.91, 45.95], [4.45, 21.43, 45.51], [2.22, 4.78, 45.55], [2.22, 3.0, 43.69], [4.45, 8.57, 43.68], [2.22, 22.08, 43.22], [4.45, 5.36, 43.22], [2.22, 7.72, 42.76], [4.45, 2.15, 42.77], [4.45, 0.44, 40.9], [2.22, 6.01, 40.89], [4.45, 8.37, 40.43], [2.22, 2.8, 40.43], [4.45, 5.16, 39.96], [2.22, 21.89, 39.98], [2.22, 9.03, 38.1], [4.45, 3.44, 38.09], [2.22, 5.81, 37.63], [4.45, 0.24, 37.64], [2.22, 2.6, 37.17], [4.45, 8.18, 37.18], [4.45, 6.47, 35.31], [2.22, 0.88, 35.3], [4.45, 3.25, 34.84], [2.22, 8.82, 34.84], [4.45, 0.03, 34.37], [2.22, 5.61, 34.39], [2.22, 3.94, 32.55], [4.45, 20.57, 32.49], [2.22, 0.72, 32.1], [4.45, 6.33, 32.04], [2.22, 8.68, 31.47], [4.45, 3.15, 31.61], [4.45, 1.46, 29.7], [2.22, 6.86, 29.66], [4.45, 9.32, 29.12], [2.22, 3.74, 29.44], [4.45, 5.99, 28.7], [2.22, 0.45, 29.09]], "largest_force_eV_per_A": 0.045}, "notes_on_the_results": {"warnings": ["The crystals have begun to react or mix, and the values include that. These atoms have lost at least half of their shortest bonds to their own crystal, and are bonded to the other: 1 H of Rb₂CaH₄ (from Ca to Ag)."]}, "run_times": ["structure search with the learned potential PET-MAD and D3 (201 atoms): 322 s on 16 vCPUs (AMD EPYC).", "r²SCAN+rVV10 potentials and edges of a bulk crystal in our DFT code, 2 runs (6 to 7 atoms): 4 to 9 s each on 16 vCPUs (AMD EPYC).", "HSE06 band edges of a bulk crystal in our DFT code, 2 runs (6 to 7 atoms): 9 to 20 s each on 16 vCPUs (Intel Xeon).", "r²SCAN+rVV10 relaxation of a slab in our DFT code, 3 runs (96 to 201 atoms): 125 to 1,656 s each on 16 vCPUs (Intel Xeon).", "r²SCAN+rVV10 single point of a slab in our DFT code (201 atoms): 226 s on 60 vCPUs (Intel Xeon).", "r²SCAN+rVV10 single point of a slab in our DFT code, 2 runs (96 to 105 atoms): 148 to 183 s each on 16 vCPUs (Intel Xeon)."]}